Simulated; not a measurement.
{"formula": "Ga2GeO4", "space_group": "Ama2", "property": "infrared spectrum", "method": {"name": "r²SCAN, from the harmonic vibrations at Γ and the Born charges", "program": "dft", "known_error": "In our tests of r²SCAN on 200 measured infrared and Raman lines of 41 crystals, half of the frequencies were within 1.6% and nine in ten within 7%, soft ones worst, but no intensity was compared with a measurement."}, "notes": ["By symmetry, the optical modes are 9A2, seen in Raman spectra alone; and 10A1 + 9B1 + 11B2, seen in both Raman and infrared spectra.", "Only a few kinds of bond are examined in naming a mode's motion, so it may also stretch others.", "The lines are at their harmonic, transverse frequencies. Stability away from Γ wasn't calculated. Intensities are areas, averaged over directions and for a mole of the formula as it's written. A relative one has the largest as 100, and is null where symmetry forbids the line. Brackets give the direction of the field that is absorbed. Only the main shares of the kinetic energy are given.", "The remaining notes are on the crystal's structure and ground state.", "The gap in r²SCAN is typically 20 to 30% too narrow, by our tests."], "caution": "Some of these results are doubtful; see the notes after them.", "values": {"infrared_active_lines": 30, "strongest_line_cm-1": 490, "its_intensity_km_per_mol": 1083, "total_intensity_km_per_mol": 4481, "highest_polar_longitudinal_frequency_cm-1": 916, "lines": [{"frequency_cm-1": 36, "symmetry": "B1 (∥ a)", "relative_intensity": 0, "raman_active": true, "kinetic_energy": "Ga 57%, O 37%"}, {"frequency_cm-1": 92, "symmetry": "B2 (∥ b)", "relative_intensity": 0, "raman_active": true, "kinetic_energy": "O 56%, Ge 30%"}, {"frequency_cm-1": 118, "symmetry": "A2", "relative_intensity": null, "raman_active": true, "kinetic_energy": "Ga 69%, O 29%"}, {"frequency_cm-1": 126, "symmetry": "B2 (∥ b)", "relative_intensity": 0, "raman_active": true, "kinetic_energy": "Ge 44%, Ga 31%, O 24%"}, {"frequency_cm-1": 129, "symmetry": "B1 (∥ a)", "relative_intensity": 14, "raman_active": true, "kinetic_energy": "O 68%, Ge 24%"}, {"frequency_cm-1": 132, "symmetry": "A1 (∥ c)", "relative_intensity": 1, "raman_active": true, "kinetic_energy": "Ge 70%, O 20%"}, {"frequency_cm-1": 150, "symmetry": "A2", "relative_intensity": null, "raman_active": true, "kinetic_energy": "Ga 54%, Ge 35%"}, {"frequency_cm-1": 159, "symmetry": "A2", "relative_intensity": null, "raman_active": true, "kinetic_energy": "O 51%, Ga 34%"}, {"frequency_cm-1": 188, "symmetry": "B2 (∥ b)", "relative_intensity": 0, "raman_active": true, "kinetic_energy": "Ge 41%, Ga 31%, O 27%"}, {"frequency_cm-1": 196, "symmetry": "A2", "relative_intensity": null, "raman_active": true, "kinetic_energy": "O 51%, Ge 36%"}, {"frequency_cm-1": 196, "symmetry": "A1 (∥ c)", "relative_intensity": 1, "raman_active": true, "kinetic_energy": "Ge 56%, Ga 24%, O 20%"}, {"frequency_cm-1": 198, "symmetry": "A1 (∥ c)", "relative_intensity": 5, "raman_active": true, "kinetic_energy": "Ga 53%, O 42%"}, {"frequency_cm-1": 213, "symmetry": "B1 (∥ a)", "relative_intensity": 0, "raman_active": true, "kinetic_energy": "Ga 52%, Ge 33%"}, {"frequency_cm-1": 234, "symmetry": "A2", "relative_intensity": null, "raman_active": true, "kinetic_energy": "Ga 54%, O 37%"}, {"frequency_cm-1": 237, "symmetry": "B1 (∥ a)", "relative_intensity": 23, "raman_active": true, "kinetic_energy": "O 80%, Ga 18%"}, {"frequency_cm-1": 244, "symmetry": "B2 (∥ b)", "relative_intensity": 3, "raman_active": true, "kinetic_energy": "Ga 47%, O 39%"}, {"frequency_cm-1": 253, "symmetry": "A1 (∥ c)", "relative_intensity": 1, "raman_active": true, "kinetic_energy": "Ga 63%, O 32%"}, {"frequency_cm-1": 281, "symmetry": "A1 (∥ c)", "relative_intensity": 11, "raman_active": true, "kinetic_energy": "O 77%"}, {"frequency_cm-1": 284, "symmetry": "B1 (∥ a)", "relative_intensity": 1, "raman_active": true, "kinetic_energy": "Ga 82%"}, {"frequency_cm-1": 290, "symmetry": "B2 (∥ b)", "relative_intensity": 0, "raman_active": true, "kinetic_energy": "O 52%, Ga 37%"}, {"frequency_cm-1": 314, "symmetry": "B2 (∥ b)", "relative_intensity": 9, "raman_active": true, "kinetic_energy": "O 58%, Ga 31%"}, {"frequency_cm-1": 374, "symmetry": "A1 (∥ c)", "relative_intensity": 4, "raman_active": true, "kinetic_energy": "O 70%, Ga 19%"}, {"frequency_cm-1": 401, "symmetry": "B2 (∥ b)", "relative_intensity": 15, "raman_active": true, "kinetic_energy": "O 59%, Ga 29%"}, {"frequency_cm-1": 408, "symmetry": "A2", "relative_intensity": null, "raman_active": true, "kinetic_energy": "O 51%, Ga 49%"}, {"frequency_cm-1": 422, "symmetry": "A1 (∥ c)", "relative_intensity": 0, "raman_active": true, "kinetic_energy": "O 50%, Ga 47%"}, {"frequency_cm-1": 490, "symmetry": "A1 (∥ c)", "relative_intensity": 100, "raman_active": true, "kinetic_energy": "O 81%"}, {"frequency_cm-1": 506, "symmetry": "B1 (∥ a)", "relative_intensity": 90, "raman_active": true, "kinetic_energy": "O 85%", "motion": "stretches Ga–O"}, {"frequency_cm-1": 506, "symmetry": "B2 (∥ b)", "relative_intensity": 3, "raman_active": true, "kinetic_energy": "O 88%"}, {"frequency_cm-1": 522, "symmetry": "A2", "relative_intensity": null, "raman_active": true, "kinetic_energy": "O 87%", "motion": "stretches Ga–O"}, {"frequency_cm-1": 587, "symmetry": "A1 (∥ c)", "relative_intensity": 2, "raman_active": true, "kinetic_energy": "O 94%"}, {"frequency_cm-1": 617, "symmetry": "B2 (∥ b)", "relative_intensity": 35, "raman_active": true, "kinetic_energy": "O 87%", "motion": "stretches Ga–O"}, {"frequency_cm-1": 625, "symmetry": "A2", "relative_intensity": null, "raman_active": true, "kinetic_energy": "O 90%", "motion": "stretches Ga–O"}, {"frequency_cm-1": 625, "symmetry": "B1 (∥ a)", "relative_intensity": 10, "raman_active": true, "kinetic_energy": "O 94%", "motion": "stretches Ga–O"}, {"frequency_cm-1": 667, "symmetry": "A1 (∥ c)", "relative_intensity": 15, "raman_active": true, "kinetic_energy": "O 91%", "motion": "stretches Ga–O"}, {"frequency_cm-1": 672, "symmetry": "B1 (∥ a)", "relative_intensity": 5, "raman_active": true, "kinetic_energy": "O 94%", "motion": "stretches Ga–O"}, {"frequency_cm-1": 684, "symmetry": "B2 (∥ b)", "relative_intensity": 26, "raman_active": true, "kinetic_energy": "O 94%", "motion": "stretches Ga–O"}, {"frequency_cm-1": 706, "symmetry": "A2", "relative_intensity": null, "raman_active": true, "kinetic_energy": "O 93%", "motion": "stretches Ga–O"}, {"frequency_cm-1": 869, "symmetry": "B1 (∥ a)", "relative_intensity": 3, "raman_active": true, "kinetic_energy": "O 93%", "motion": "stretches Ga–O"}, {"frequency_cm-1": 874, "symmetry": "B2 (∥ b)", "relative_intensity": 34, "raman_active": true, "kinetic_energy": "O 93%", "motion": "stretches Ga–O"}]}, "structure": {"cell": {"a": 8.284, "b": 9.78, "c": 5.077}, "sites": [["Ga", "8c", 0.0505, 0.1667, 0], ["Ge", "4b", 0.25, 0.0807, 0.4879], ["O", "4a", 0, 0, 0.1148], ["O", "4b", 0.25, 0.1902, 0.1768], ["O", "8c", 0.0786, 0.1971, 0.6438]], "relaxed_in": "r²SCAN", "starting_structure": "a guess, made by putting other elements into another crystal's structure, and relaxing or resizing it with learned potentials"}, "ground_state": {"method": "r²SCAN", "program": "dft", "energy_above_hull_meV_per_atom": 124, "magnetic_order": "none"}, "notes_on_the_results": {"notes": ["The second strongest line, at 506 cm⁻¹, is 90% as strong as the strongest, so a small error could make them change places.", "The Born charges, as means over directions and each element's atoms, are 2.89 for Ga, 2.42 for Ge and −2.05 for O. A line's dipole needn't follow from the mean Born charges, since their principal values run from 1.78 to 2.85 for Ge and from −3.07 to −1.01 for O."]}, "run_times": {"this_property": ["r²SCAN DFPT Γ-point phonons, permittivity and Born charges with their ground state (14 atoms, 48 k-points, further k-points of its own for the field's response): 24 s on 16 vCPUs (AMD EPYC)."]}}